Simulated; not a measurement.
{"property": "nucleation of a metal on a surface: a small cluster, flat against heaped", "metal": "W", "atoms": 4, "substrate": "bare IrO₂(110)", "series": ["W clusters on bare IrO₂(110), by the number of atoms", "Clusters of 4 atoms on bare IrO₂(110), by the metal", "Clusters of 4 W atoms, by the substrate"], "slab": "The slab was cut from the bulk crystal, with 3 trilayers. The lowest is held at the bulk's places. Its cell has 108 atoms. This thin slab shears by about 0.2 Å across its rows, which a thick one may not.", "method": "Plane-wave PAW DFT, with a dipole correction, a 3×3 k-mesh and 0.15 eV of Gaussian smearing, from which the energies are extrapolated to none. r²SCAN+rVV10 (cutoff 570 eV) chose the structures. RPBE (510 eV) and PBEsol (510 eV) relaxed those again wherever they give a value, with no wider search. All are on r²SCAN+rVV10's lattice. In the DFT code each final energy had a search for lower electronic states with collinear spins, which doesn't try every magnetic order. There is no spin–orbit, zero-point or thermal term, and no vibrations were calculated. The free atom is in each method's lowest state, which needn't be the real atom's.", "search": "The learned potentials PET-MAD-S v1.6.0 and PET-OMat-S v1.0.0 (with D3) and a third one relaxed 490 random, grown and altered starts, and any that split or came within 4.3 Å of its periodic image was dropped. r²SCAN+rVV10 at 450 eV on a 2×2 k-mesh shifted off Γ began to relax 24 of their low structures, and went on with 8, of which 5 had the full settings. A potential also chose some of the relaxations' steps, but every structure here ends on DFT's own forces (at most 0.06 eV/Å, or 0.08 in the other relaxed methods).", "definitions": "A cluster is heaped if an atom sits on top of others, or stands over 1.2 Å above one and clearly further from the slab, so an upright one counts. Any other is called flat, and can be tilted, puckered or even three-dimensional. Either may be a saddle. One under which a bond of the slab has parted counts apart, as reacted. Reactions, alloying and defects weren't searched for. But for their difference, the energies are of the lower of flat and heaped, and a positive binding is a gain.", "known_errors": "This method missed our own marks against measurements. In r²SCAN+rVV10, dimers' binding on metals had a median error of 47% (0.09 eV; always guessing the measured median gives 34%), too strong in 6 of 14, with the right sign in 10 of 11 changes over 0.1 eV. Lone atoms' binding, nearly all on metals, had a median error of 26% (0.53 eV; always guessing the measured median gives 15%), too strong in 21 of 26, with the right sign in 48 of 62 changes over 0.1 eV. Whether the flat cluster of six is the lower gave the observed wetting in 50 of 59 pairs, and wrongly said 'wets' in 9 and 'does not wet' in 0, while guessing that metals alone are wetted gets 50. No nitride, silica or passivated face was among these. A search of twice the effort from another seed, on 25 random pairs of this sort, ended over 0.1 eV lower for 8 of 129 structures and as much higher for 1 (by at most 1.2 eV, or 11% of that one's binding against free atoms). It found 6 forms that the first hadn't, and missed 3. With a denser mesh (and a metal one layer thicker) or a wider sheet, the binding per atom of 12 clusters of four against free atoms moved by at most 0.09 eV (2%). Heaped less flat moved by at most 0.11 eV (10% of its mean size), but for one case whose new search missed the lowest heap, by 2.0 eV.", "doubts": ["Some of these results are doubtful; see the notes after them."], "energies_eV": {"heaped less flat, for the whole cluster (positive if flat is lower)": {"r²SCAN+rVV10": 0.0, "RPBE": -0.36, "PBEsol": -0.1}, "binding per atom, against lone adatoms": {"r²SCAN+rVV10": 0.29}, "binding of the last atom, against a lone adatom": {"r²SCAN+rVV10": 0.34}, "energy per atom over the bulk metal": {"r²SCAN+rVV10": 1.19, "RPBE": 1.26, "PBEsol": 1.36}, "binding per atom, against free atoms": {"r²SCAN+rVV10": 7.16, "RPBE": 6.39, "PBEsol": 7.79}, "binding against two clusters, of 2 and 2 atoms": {"r²SCAN+rVV10": -0.61, "RPBE": -0.02, "PBEsol": -0.43}}, "agreement_on_the_sign": {"heaped less flat, for the whole cluster (positive if flat is lower)": "too close to tell, as a value is within 0.05 eV of zero"}, "reacted_over_the_lowest_intact_in_r²SCAN+rVV10_eV": -5.91, "structures_in_r²SCAN+rVV10": {"surface_cell_ang": [[11.4, 0.0], [-4.37, 10.52]], "flat": {"shape": "planar", "raised_atoms": 0, "distances_between_neighbours_ang": [2.33, 2.59, 2.64, 2.8, 2.95], "each_atom's_nearest_in_the_slab_ang": ["O 1.95", "O 1.93, O 2.00", "O 1.94, O 1.99", "O 2.00"], "heights_over_the_clean_slab's_highest_atom_but_H_ang": [1.1, 0.65, 0.57, 1.11], "largest_move_of_a_slab_atom_but_H_ang": 0.44, "bader_charge_e": 3.76, "atoms'_Hirshfeld_moments_muB": [0.1, 0.9, 0.0, 0.8], "moment_of_the_cell_muB": 1.0, "work_function_eV": 4.51, "binding_within_the_cluster_lifted_off_and_frozen_eV": 11.11, "binding_of_that_frozen_cluster_to_the_slab_eV": 17.55, "distance_to_its_periodic_image_ang": 7.2, "atoms_from_its_middle_ang": ["W -0.07 -1.44 0.24", "W 2.19 0.15 -0.21", "W -0.10 1.46 -0.29", "W -2.02 -0.18 0.25"], "nearest_slab_atoms_ang": ["O 2.70 1.98 -0.56", "O -0.13 3.38 -0.57", "O -0.67 -3.04 -0.70", "O 0.20 1.20 -2.24", "O -3.35 -1.32 -0.70", "O 2.88 -0.59 -1.93", "Ir 0.81 -0.74 -2.12", "Ir -1.80 1.02 -2.11", "Ir 1.38 2.88 -2.02", "Ir 4.02 1.11 -1.99", "O -1.13 -0.84 -2.50", "O 1.55 -2.62 -2.12", "O -3.79 0.94 -2.04", "O 5.27 0.20 -0.78", "O -2.44 2.92 -1.95", "Ir -2.19 -2.43 -2.04"]}, "heaped": {"shape": "three-dimensional", "raised_atoms": 1, "distances_between_neighbours_ang": [2.39, 2.52, 2.52, 2.56, 2.96, 3.08], "each_atom's_nearest_in_the_slab_ang": ["O 1.98", "O 1.93, O 2.08", "O 1.99, O 1.99, O 2.11", "O 3.89"], "heights_over_the_clean_slab's_highest_atom_but_H_ang": [0.89, 0.52, 0.51, 2.46], "largest_move_of_a_slab_atom_but_H_ang": 0.59, "bader_charge_e": 3.82, "atoms'_Hirshfeld_moments_muB": [0.0, 0.0, 0.0, 0.0], "moment_of_the_cell_muB": 0.7, "work_function_eV": 4.1, "binding_within_the_cluster_lifted_off_and_frozen_eV": 11.08, "binding_of_that_frozen_cluster_to_the_slab_eV": 17.58, "distance_to_its_periodic_image_ang": 8.7, "atoms_from_its_middle_ang": ["W -1.64 0.08 -0.21", "W 0.33 -1.51 -0.57", "W 1.14 1.34 -0.58", "W 0.16 0.09 1.37"], "nearest_slab_atoms_ang": ["O 0.05 -3.40 -0.81", "O -2.62 -1.53 -0.83", "O 3.09 1.65 -0.84", "O 0.79 3.27 -0.93", "O -0.20 -0.88 -2.49", "O 1.15 1.16 -2.69", "O -2.86 0.91 -2.00", "Ir 1.82 -0.74 -2.34", "Ir -0.84 1.04 -2.32", "Ir 2.25 2.83 -2.36", "Ir -1.35 -2.55 -2.24", "O 2.44 -2.64 -2.18", "Ir -3.99 -0.73 -2.19", "Ir 1.36 -4.29 -2.22"]}, "reacted": {"shape": "a line", "distances_between_neighbours_ang": [3.07, 3.07, 3.19], "each_atom's_nearest_in_the_slab_ang": ["O 1.92, O 1.95, O 1.97", "O 1.92, O 1.94, O 1.99", "O 1.92, O 1.94, O 1.99", "O 1.92, O 1.95, O 1.97"], "heights_over_the_clean_slab's_highest_atom_but_H_ang": [0.42, 0.53, 0.53, 0.42], "slab_bonds_parted": {"Ir–O": 6}, "largest_move_of_a_slab_atom_but_H_ang": 2.28, "bader_charge_e": 7.73, "atoms'_Hirshfeld_moments_muB": [0.6, 0.0, 0.0, 0.6], "moment_of_the_cell_muB": -2.9, "work_function_eV": 4.97, "distance_to_its_periodic_image_ang": 6.3, "atoms_from_its_middle_ang": ["W -3.88 2.58 -0.06", "W -1.32 0.89 0.06", "W 1.33 -0.88 0.06", "W 3.88 -2.60 -0.06"], "nearest_slab_atoms_ang": ["O -2.67 1.74 1.16", "O 2.63 -1.80 1.16", "O -0.10 -0.14 1.11", "O -5.79 2.27 -0.32", "O 4.32 -4.48 -0.32", "O -3.74 2.86 -2.01", "O 4.08 -2.36 -2.01", "O 1.49 -0.64 -1.91", "O -1.17 1.13 -1.91", "Ir -2.39 -0.49 -1.56", "Ir 0.46 -2.40 -1.56", "Ir 2.84 -4.01 -1.75", "Ir -4.80 1.08 -1.75", "Ir -4.43 4.73 -1.53", "Ir 6.06 -2.28 -1.53", "Ir 3.47 -0.46 -1.61", "Ir -1.75 3.03 -1.61", "Ir 0.84 1.26 -1.56", "O -2.46 4.88 -1.35", "O 5.46 -0.40 -1.35", "O 0.21 3.17 -1.34", "O 2.84 1.41 -1.34"]}}, "lone_adatom": {"binding_against_the_free_atom_eV": {"r²SCAN+rVV10": 6.88}, "in_r²SCAN+rVV10": {"each_atom's_nearest_in_the_slab_ang": ["O 1.78, O 1.96, O 2.03"], "heights_over_the_clean_slab's_highest_atom_but_H_ang": [0.43], "largest_move_of_a_slab_atom_but_H_ang": 1.05, "bader_charge_e": 1.9, "atoms'_Hirshfeld_moments_muB": [0.8], "moment_of_the_cell_muB": 1.6, "work_function_eV": 5.52}}, "free_atom's_unpaired_electrons": {"r²SCAN+rVV10": 6.0, "RPBE": 6.0, "PBEsol": 6.0}, "bulk_metal_cohesive_energy_eV": {"r²SCAN+rVV10": 8.35, "RPBE": 7.66, "PBEsol": 9.14}, "clean_slab_in_r²SCAN+rVV10": {"work_function_eV": 6.09}, "other_runs": "Those of the lone adatom, the clean slab and the other references are in this pair's record of two atoms, and each smaller cluster's in its own.", "notes_on_the_results": {"doubts": ["Under the lone adatom, a slab atom over 4.5 Å away moved by 0.5 Å, so its energy may include a change of the surface itself.", "Under the flat cluster of 3, a slab atom over 4.5 Å away moved by 0.5 Å, so its energy may include a change of the surface itself.", "Under the heaped cluster of 3, a slab atom over 4.5 Å away moved by 0.5 Å, so its energy may include a change of the surface itself.", "Under the heaped cluster, a slab atom over 4.5 Å away moved by 0.5 Å, so its energy may include a change of the surface itself.", "With 4 W a learned potential gave a lower structure that came too near its periodic image, such as an endless chain, so a larger cell may hold a lower and longer shape.", "With 1, 3 and 4 W a reacted structure lies lower in r²SCAN+rVV10, so the intact ones that the energies use are only metastable."]}, "run_times": ["relaxations with a learned potential, and not DFT, 5 runs (112 atoms): 2 to 32 s each on one shared H100.", "search for a cluster's structures on the learned potential PET-MAD-S v1.6.0 (112 atoms): 1,130 s on 8 vCPUs (AMD EPYC).", "search for a cluster's structures on the learned potential PET-OMat-S v1.0.0 (112 atoms): 879 s on 8 vCPUs (AMD EPYC).", "r²SCAN+rVV10 points of a first look at a cluster, in the DFT code, 9 runs (112 atoms): 272 to 695 s each on 16 vCPUs (AMD EPYC, AMD EPYC 9755, Intel Xeon).", "r²SCAN+rVV10 points of a first look at a cluster (first steps chosen on PET-OMat-S v1.0.0, corrected to them), in the DFT code, 10 runs (112 atoms): 194 to 865 s each on 16 vCPUs (AMD EPYC, AMD EPYC 9755, Intel Xeon).", "r²SCAN+rVV10 points of a first look at a cluster (first steps chosen on PET-MAD-S v1.6.0, corrected to them), in the DFT code, 5 runs (112 atoms): 246 to 366 s each on 16 vCPUs (AMD EPYC, AMD EPYC 9755, Intel Xeon 6975P-C).", "r²SCAN+rVV10 points that relax a cluster (first steps chosen on PET-MAD-S v1.6.0, corrected to them), in the DFT code, 2 runs (112 atoms): 156 to 177 s each on 16 vCPUs (AMD EPYC, Intel Xeon).", "r²SCAN+rVV10 points that relax a cluster, in the DFT code, 2 runs (112 atoms): 492 to 1,615 s each on 16 vCPUs (Intel Xeon).", "r²SCAN+rVV10 points that relax a cluster (first steps chosen on PET-OMat-S v1.0.0, corrected to them), in the DFT code, 2 runs (112 atoms): 950 to 1,388 s each on 16 vCPUs (AMD EPYC, Intel Xeon).", "r²SCAN+rVV10 points that relax a cluster, in the DFT code, 2 runs (112 atoms): 450 to 642 s each on 8 vCPUs (Intel Xeon).", "r²SCAN+rVV10 points that relax a cluster, with the search for lower states (first steps chosen on PET-MAD-S v1.6.0, corrected to them), in the DFT code, 2 runs (112 atoms): 764 to 2,618 s each on 32 vCPUs (AMD EPYC, Intel Xeon).", "r²SCAN+rVV10 points that relax a cluster, with the search for lower states, in the DFT code, 4 runs (112 atoms): 1,728 to 3,947 s each on 32 vCPUs (AMD EPYC).", "RPBE points that relax a cluster, with the search for lower states (first steps chosen on PET-MAD-S v1.6.0, corrected to them), in the DFT code (112 atoms): 1,104 s on 32 vCPUs (AMD EPYC).", "PBEsol points that relax a cluster, with the search for lower states (first steps chosen on PET-MAD-S v1.6.0, corrected to them), in the DFT code (112 atoms): 606 s on 32 vCPUs (AMD EPYC).", "r²SCAN+rVV10 single points of a cluster lifted off its slab, with the search for lower states, in the DFT code, 2 runs (4 atoms): 472 to 1,194 s each on 8 vCPUs (AMD EPYC, Intel Xeon).", "RPBE points that relax a cluster, with the search for lower states, in the DFT code (112 atoms): 805 s on 32 vCPUs (AMD EPYC).", "PBEsol points that relax a cluster, with the search for lower states, in the DFT code (112 atoms): 627 s on 32 vCPUs (AMD EPYC)."]}